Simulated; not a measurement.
{"series": "Local modes of v_Hf–H_i(-1) across hosts", "what_changes": "the host", "about": "These values are gathered from the members' own records, and the series may have further members that aren't given here. A pair of members is compared in the methods that have both. The methods disagree on it if two put it in opposite orders, each by more than any stated margin, and it's otherwise too close to tell if one is within that margin. Signs are counted likewise. A percentage is null where the mean size is within the margin. Agreement between methods doesn't show that they're right.", "quantities": [{"quantity": "the harmonic wavenumber of the highest local vibrational mode of the defect's light atoms and their neighbours, in cm⁻¹", "methods_and_checks": ["Plane-wave PAW DFT in VASP, by finite displacements, in cells of 64 to 224 sites. Each method relaxes the defect itself, on one fixed lattice. A mode counts as local only outside the host's phonon bands, so a defect with none may still vibrate faster than one whose mode lies in a gap between them. Another method's value is for the mode that is highest in r²SCAN, though it may not be that method's own highest. It's r²SCAN's value times their ratio, which may be from a smaller cell or fewer k-points. A small v is a vacancy. For modes of H, r²SCAN passed a check against 43 measured lines, mostly stretches, in Si, Ge, III–V and II–VI compounds and oxides. Taking the anharmonic fundamental where one is given, it was 3.3% off on average and 12% at worst, and its changes between defects in one host were 15% off, with the right sign in all 61 that were over 3%. Ten of those stretches have only a harmonic value, which was 5% too high on average. With the same anharmonic shifts, HSE06 was about 4% off (mostly too high), PBEsol 6% (mostly too low) and RPBE 3%."], "members": [{"member": "hafnon, HfSiO₄", "note": "In r²SCAN it lies 215% above the host's phonon bands. The light atom with the largest share is H (94%), which is nearest to O at 0.98 Å.", "r²SCAN": 3521.0, "HSE06": 3595.0, "PBEsol": 3308.0, "RPBE": 3433.0}, {"member": "monoclinic HfO₂", "note": "In r²SCAN it lies 342% above the host's phonon bands. The light atom with the largest share is H (94%), which is nearest to O at 0.97 Å. Its form may be metastable in r²SCAN. Its structure changed much as it was relaxed.", "r²SCAN": 3627.0, "HSE06": 3702.0, "PBEsol": 3474.0, "RPBE": 3545.0}, {"member": "polar orthorhombic HfO₂", "note": "In r²SCAN it lies 346% above the host's phonon bands. The light atom with the largest share is H (94%), which is nearest to O at 0.98 Å.", "r²SCAN": 3510.0, "HSE06": 3600.0, "PBEsol": 3262.0, "RPBE": 3375.0}], "agreement": {"margin": 10.0, "all methods": {"on_each_member's_sign": {"agree": 3, "disagree": 0}, "on_each_pair's_order": {"agree": 2, "disagree": 0, "too_close_to_tell": 1}}, "HSE06 against r²SCAN": {"on_each_member's_sign": {"agree": 3, "disagree": 0}, "on_each_pair's_order": {"agree": 2, "disagree": 0, "too_close_to_tell": 1}, "mean_difference": 79.7, "mean_absolute_difference_as_percent_of_the_mean_size": 2.2, "mean_absolute_difference_in_changes_between_members_as_percent_of_their_mean_size": 13.7}, "PBEsol against r²SCAN": {"on_each_member's_sign": {"agree": 3, "disagree": 0}, "on_each_pair's_order": {"agree": 3, "disagree": 0}, "mean_difference": -205.0, "mean_absolute_difference_as_percent_of_the_mean_size": 5.8, "mean_absolute_difference_in_changes_between_members_as_percent_of_their_mean_size": 81.2}, "RPBE against r²SCAN": {"on_each_member's_sign": {"agree": 3, "disagree": 0}, "on_each_pair's_order": {"agree": 3, "disagree": 0}, "mean_difference": -102.0, "mean_absolute_difference_as_percent_of_the_mean_size": 2.9, "mean_absolute_difference_in_changes_between_members_as_percent_of_their_mean_size": 45.3}}}]}